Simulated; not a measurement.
{"series": "Adsorption of SiMe3(OEt) on H-ended (100) faces", "what_changes": "the semiconductor", "about": "These values are gathered from the members' own records, and the series may have further members that aren't given here. A pair of members is compared in the methods that have both. The methods disagree on it if two put it in opposite orders, each by more than any stated margin, and it's otherwise too close to tell if one is within that margin. Signs are counted likewise. A percentage is null where the mean size is within the margin. Agreement between methods doesn't show that they're right.", "quantities": [{"quantity": "adsorption energy, in eV", "methods_and_checks": ["Plane-wave PAW DFT, with one adsorbate in a periodic slab's cell. A learned potential proposed the poses, r²SCAN+rVV10 relaxed the best, and the other functionals took its lowest structure, which they relaxed again on metals and left as it was elsewhere, so another form may be lower in them. Each value is for the lowest structure found in which the adsorbate stays whole, counted from the clean slab and the free adsorbate, and is negative for binding. A member that reacted in every start, or in effect in its lowest structure, is missing. Reactions weren't searched for and no barrier was calculated, so a member with no remark on a lower product may be only metastable too. Members can also differ in their cell, as each one's coverage shows, and unlike surfaces in their slab's thickness and in how fully they're ended."], "members": [{"member": "diamond(100)-(2×1), with one H on each dimer atom", "note": "1.0 per nm²; no bond to the surface; its class is unchecked against measurements", "r²SCAN+rVV10": -0.51, "rev-vdW-DF2": -0.43, "RPBE-D3": -0.5, "HSE06-D3": -0.52, "ωB97M-V": -0.61}, {"member": "Si(100)-(2×1), with one H on each dimer atom", "note": "0.8 per nm²; no bond to the surface; its class is unchecked against measurements", "r²SCAN+rVV10": -0.39, "rev-vdW-DF2": -0.4, "RPBE-D3": -0.4, "HSE06-D3": -0.53, "ωB97M-V": -0.5}, {"member": "Si₀.₅Ge₀.₅(100)-(2×1), with one H on each dimer atom", "note": "0.8 per nm²; no bond to the surface; its class is unchecked against measurements", "r²SCAN+rVV10": -0.42, "rev-vdW-DF2": -0.41, "RPBE-D3": -0.42, "HSE06-D3": -0.56, "ωB97M-V": -0.53}], "agreement": {"margin": 0.05, "all methods": {"on_each_member's_sign": {"agree": 3, "disagree": 0}, "on_each_pair's_order": {"agree": 0, "disagree": 0, "too_close_to_tell": 3}}, "rev-vdW-DF2 against r²SCAN+rVV10": {"on_each_member's_sign": {"agree": 3, "disagree": 0}, "on_each_pair's_order": {"agree": 0, "disagree": 0, "too_close_to_tell": 3}, "mean_difference": 0.0267, "mean_absolute_difference_as_percent_of_the_mean_size": 7.6, "mean_absolute_difference_in_changes_between_members_as_percent_of_their_mean_size": 75.0}, "RPBE-D3 against r²SCAN+rVV10": {"on_each_member's_sign": {"agree": 3, "disagree": 0}, "on_each_pair's_order": {"agree": 2, "disagree": 0, "too_close_to_tell": 1}, "mean_difference": 0.0, "mean_absolute_difference_as_percent_of_the_mean_size": 1.5, "mean_absolute_difference_in_changes_between_members_as_percent_of_their_mean_size": 16.7}, "HSE06-D3 against r²SCAN+rVV10": {"on_each_member's_sign": {"agree": 3, "disagree": 0}, "on_each_pair's_order": {"agree": 0, "disagree": 0, "too_close_to_tell": 3}, "mean_difference": -0.0967, "mean_absolute_difference_as_percent_of_the_mean_size": 22.0, "mean_absolute_difference_in_changes_between_members_as_percent_of_their_mean_size": 108.3}, "ωB97M-V against r²SCAN+rVV10": {"on_each_member's_sign": {"agree": 3, "disagree": 0}, "on_each_pair's_order": {"agree": 2, "disagree": 0, "too_close_to_tell": 1}, "mean_difference": -0.107, "mean_absolute_difference_as_percent_of_the_mean_size": 24.2, "mean_absolute_difference_in_changes_between_members_as_percent_of_their_mean_size": 8.3}}}]}